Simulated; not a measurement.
{"series": "Single impacts of Ar at 50 eV on Si₀.₅Ge₀.₅(100), at 30° from the normal, aimed at point 2 of an evenly scattered sequence", "what_changes": "the surface's ending or coverage, and with it the atoms at the aim", "about": "These values are gathered from the members' own records, and the series may have further members that aren't given here. A pair of members is compared in the methods that have both. The methods disagree on it if two put it in opposite orders, each by more than any stated margin, and it's otherwise too close to tell if one is within that margin. Signs are counted likewise. A percentage is null where the mean size is within the margin. Agreement between methods doesn't show that they're right.", "quantities": [{"quantity": "the share of its energy that the projectile takes away, in %", "methods_and_checks": ["Each value is from one trajectory of a neutral atom into a slab at rest, by Born–Oppenheimer dynamics in VASP in the functional that is named. It hasn't been checked against measurements. The periodic cells are small, which can change what leaves and the damage. Such cells were tested against much larger ones with Ar, on a learned potential. Where either cell lost an atom off its top, both lost as many in about 70%. The counts of broken bonds differed by 28% of their mean. Bonds are judged by distance."], "members": [{"member": "Si₀.₅Ge₀.₅(100)-(2×1), with one Cl on each dimer atom", "note": "In r²SCAN: The Ar is still trapped at the end, and once relaxed lies 2.7 Å beneath the host's top, 3.12 Å from the nearest Ge. Nothing leaves within 576 fs. Once relaxed, atoms of the slab that have moved by over 1 Å: 3 Ge, 3 Si and 1 Cl (the deepest began 4.0 Å beneath the host's top). The furthest move is 4.71 Å. Bonds between its remaining atoms that are broken: 5 Si–Si, 3 Ge–Ge and 3 Ge–Si. New ones: 9 Ge–Si, 3 Si–Si and 1 Ge–Cl (2.31 to 2.84 Å). Its own record lists a doubt.", "r²SCAN": 0.0}, {"member": "bare Si₀.₅Ge₀.₅(100), with buckled dimers (p(2×2))", "note": "In r²SCAN: The Ar is reflected, and keeps 15.59 eV (31.2% of its energy). Nothing else leaves within 517 fs. No bond is left broken or new.", "r²SCAN": 31.2}]}, {"quantity": "the projectile's greatest depth beneath the top layer of Si and Ge atoms, in Å", "methods_and_checks": ["Each value is from one trajectory of a neutral atom into a slab at rest, by Born–Oppenheimer dynamics in VASP in the functional that is named. It hasn't been checked against measurements. That layer's height is the one above which the slab at rest has about one such atom per 30 Å²."], "members": [{"member": "Si₀.₅Ge₀.₅(100)-(2×1), with one Cl on each dimer atom", "note": "Its highest Si, which is bonded to 3 Ge and 1 Cl, lies 0.0 Å above that layer, and its highest atom of any kind 2.1 Å. Its own record lists a doubt.", "r²SCAN": 4.54}, {"member": "bare Si₀.₅Ge₀.₅(100), with buckled dimers (p(2×2))", "note": "Its highest Ge, which is bonded to 2 Ge and 1 Si, lies 0.9 Å above that layer, and its highest atom of any kind 0.9 Å."}]}, {"quantity": "the greatest kinetic energy of any of the slab's atoms, in eV", "methods_and_checks": ["Each value is from one trajectory of a neutral atom into a slab at rest, by Born–Oppenheimer dynamics in VASP in the functional that is named. It hasn't been checked against measurements."], "members": [{"member": "Si₀.₅Ge₀.₅(100)-(2×1), with one Cl on each dimer atom", "note": "Its own record lists a doubt.", "r²SCAN": 19.53}, {"member": "bare Si₀.₅Ge₀.₅(100), with buckled dimers (p(2×2))", "r²SCAN": 21.59}]}, {"quantity": "the potential energy at the step with the greatest force on the projectile, in eV", "methods_and_checks": ["Single points in VASP on structures from one r²SCAN trajectory for each member, counted from the slab at rest and the projectile far away. All the methods share those structures, and what an impact leaves is partly chance, so their agreement doesn't make a jump between members a trend. No such energy has been checked against a measurement."], "members": [{"member": "Si₀.₅Ge₀.₅(100)-(2×1), with one Cl on each dimer atom", "note": "Its own record lists a doubt.", "r²SCAN": 23.48, "r²SCAN+rVV10": 23.24, "PBEsol": 22.18, "RPBE": 24.22}, {"member": "bare Si₀.₅Ge₀.₅(100), with buckled dimers (p(2×2))", "r²SCAN": 26.15, "r²SCAN+rVV10": 25.94, "PBEsol": 24.77, "RPBE": 26.58}], "agreement": {"margin": 0.2, "all methods": {"on_each_member's_sign": {"agree": 2, "disagree": 0}, "on_each_pair's_order": {"agree": 1, "disagree": 0}}, "r²SCAN+rVV10 against r²SCAN": {"on_each_member's_sign": {"agree": 2, "disagree": 0}, "on_each_pair's_order": {"agree": 1, "disagree": 0}, "mean_difference": -0.225, "mean_absolute_difference_as_percent_of_the_mean_size": 0.9, "mean_absolute_difference_in_changes_between_members_as_percent_of_their_mean_size": 1.1}, "PBEsol against r²SCAN": {"on_each_member's_sign": {"agree": 2, "disagree": 0}, "on_each_pair's_order": {"agree": 1, "disagree": 0}, "mean_difference": -1.34, "mean_absolute_difference_as_percent_of_the_mean_size": 5.4, "mean_absolute_difference_in_changes_between_members_as_percent_of_their_mean_size": 3.0}, "RPBE against r²SCAN": {"on_each_member's_sign": {"agree": 2, "disagree": 0}, "on_each_pair's_order": {"agree": 1, "disagree": 0}, "mean_difference": 0.585, "mean_absolute_difference_as_percent_of_the_mean_size": 2.4, "mean_absolute_difference_in_changes_between_members_as_percent_of_their_mean_size": 11.6}}}]}